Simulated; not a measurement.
{"formula": "Cs2EuAt4", "space_group": "I4/mmm", "property": "magnetic ground state among collinear orders", "method": {"name": "r²SCAN+rVV10", "program": "dft", "known_error": "On compounds whose moments are Eu's in our tests, it told rightly whether a magnet has a net moment or is an antiferromagnet in 40 of 65, gave a net moment to 25 of the 51 antiferromagnets, and gave moments to all 6 that have no magnetic order."}, "notes": ["The moments are spins alone, and a site's is that within a sphere whose radius is about 0.4 of its atom's shortest bond.", "The values with spin–orbit coupling rest on a further run, with no atom moved and the spins started along c. All the others leave it out.", "Nearly all the compounds of At from which the hull is built are copies of like elements' compounds, so a missing competing phase is likelier than usual.", "r²SCAN puts Eu's filled 4f levels too high, which narrows the gap of a compound of divalent Eu or closes it, and its volume can be 5% too small. Spin–orbit coupling, left out unless a result names it, is strong in At. In our r²SCAN tests it raised four astatides' formation energies by 0.2 eV per At atom, lowered KAtF₄'s by as much, and narrowed the astatides' gaps by up to 0.9 eV.", "The ground state's band edges weren't searched for again with spin–orbit coupling, so its gap with that may be too wide. The ground state's two gaps alone don't show whether spin–orbit coupling has inverted the bands.", "The gap in r²SCAN+rVV10 is typically 20 to 30% too narrow, by our tests.", "With spin–orbit coupling a gap in r²SCAN+rVV10 is usually too narrow, unless the bands are inverted, so it needn't be nearer the real one than the gap without."], "caution": "Some of these results are doubtful; see the notes after them.", "structure": {"cell": {"a": 6.396, "c": 19.557}, "sites": [["Cs", "4e", 0, 0, 0.3635], ["Eu", "2a", 0, 0, 0], ["At", "4c", 0, 0.5, 0], ["At", "4e", 0, 0, 0.1681]], "relaxed_in": "r²SCAN+rVV10", "starting_structure": "a guess, made by putting other elements into another crystal's structure, with its cell estimated from like compounds, by learned potentials and a fit to DFT's volumes"}, "values": {"magnetic_order": "antiferromagnetic", "kind_of_order_is_decided_in_this_method": true, "net_moment_μB_per_formula_unit": 0.0, "site_moments_μB": {"Eu": [6.94, -6.94]}, "with_spin_orbit": {"sizes_of_spin_moments_μB": {"Eu": 6.91}}, "without_it_on_the_same_k_points": {"sizes_of_spin_moments_μB": {"Eu": 6.94}}, "list_of_orders": [{"order": "the ground state's order (spins opposed in all of the Eu–Eu pairs at 6.40 Å and half at 10.77 Å)", "energy_meV_per_magnetic_atom": -2.0}, {"order": "spins opposed in half of the Eu–Eu pairs at 6.40 Å and half at 10.77 Å", "energy_meV_per_magnetic_atom": -0.8}, {"order": "spins opposed in none of the Eu–Eu pairs at 6.40 Å and all at 10.77 Å", "energy_meV_per_magnetic_atom": 0.0}, {"order": "parallel spins", "energy_meV_per_magnetic_atom": 0}]}, "ground_state": {"method": "r²SCAN+rVV10", "program": "dft", "energy_above_hull_meV_per_atom": 55}, "notes_on_the_results": {"notes": ["By their coarse meshes of k-points, the list's energies can be several meV off.", "Spins are opposed in all of the Eu–Eu pairs at 6.40 Å and in none at 9.05 Å. The spins form alternating (110) layers, 4.5 Å apart. With its spins parallel, the net moment is 7.00 μB per formula unit, which counts the spin outside the spheres too.", "This is the lowest state found from seven collinear starts. The list's distances and energies, per Eu, are from rougher runs with fewer k-points, on the structure relaxed from parallel spins. With the full k-points, and relaxed only where that promised a gain, this state lies 1.8 meV per Eu below parallel spins. Relaxing this order promised next to no gain, so its structure is the one to which the parallel start relaxed."]}}